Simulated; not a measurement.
{"material": "Pnnm Pd₂B(110) on P6₃/mmc SrIn₂P₂(0001)", "family": "metals on semiconductors and insulators", "design": {"substrate": "SrIn2P2", "film": "Pd2B", "fit": 1}, "method": "One abrupt interface between two stoichiometric slabs in vacuum, at 0 K, with the film strained to the substrate. Indices are on the axes of each space group's standard setting. Each crystal was relaxed beforehand in r²SCAN+rVV10 in VASP. The learned potential PET-MAD ranked its faces and endings, and with D3 chose the arrangement, and but for magnetic metals and some other magnets set the film's thinning and inner displacements and each slab's far face, which DFT holds as they are. r²SCAN+rVV10 in our DFT code (PAW, 480 eV, dipole correction) relaxed up to 6 Å on each side of the interface, and the same atoms of each slab alone, for up to three pairs of endings. The values are those of the pair with the highest work of separation less the cost of its two cuts, which is the potential's less what the bare slabs gain in DFT. Band edges are those of the unstrained bulk crystals in HSE06, plus any spin–orbit shift from r²SCAN in VASP, lined up by the atoms' potentials in each slab's middle, and followed to the interface along any field there.", "check_against_measurements": {"summary": "The barriers were compared with published measurements on 249 pairs, whatever face was measured and with a pair's two barriers related by its measured gap, and were 0.45 eV off for electrons and 0.53 for holes (root mean square), with the largest misses on wide gaps. Their differences between two substrates under one metal beat predicting none, though for electrons only narrowly without the gaps of over 5 eV, but those between two metals on one substrate didn't: they were 0.44 eV off against 0.38, though 70% of those measured at 0.2 eV or more had the right sign. The works were compared with those of 62 pairs, mostly from liquid drops on ceramics or glass and then raised by 28% (the median by which the solid metals' calculated surface energies exceed their liquids' measured surface tensions), and were 0.76 J/m² too high on average, most of all on nitrides, SiC and diamond, and their differences were worse than predicting none (1.04 against 0.54 J/m²). The dipole is unchecked. Where two metals' barriers were calculated to differ by 0.65 eV or more, the measured difference was typically a third of that, so a ranking of metals is the calculation's, and may not hold in real contacts. The 25 electron barriers that were calculated at 0.6 eV or less, with 1.5 eV or more for holes, were 0.5 eV too low on average. About a fifth of the library was added after this comparison: most of its magnets, ordered alloys and semimetals, every crystal of over 24 atoms, and those with Pr, Nd or a noble gas. Eleven electron barriers with those metals, seven of them Cr's, were then 0.77 eV off, or 0.43 without Cr on BN, which was 2.2 eV too low. Three more were stopped unfinished.", "properties": {"electron barrier": {"bar": "missed, with an error in a change of substrate of 0.63 eV, against a bar of 0.40 and 1.31 for predicting no change", "least_change_taken_as_resolved": "0.65 eV"}, "hole barrier": {"bar": "missed, with an error in a change of substrate of 0.80 eV, against a bar of 0.40 and 1.71 for predicting no change", "least_change_taken_as_resolved": "0.8 eV"}}, "failed": {"a barrier's change between two metals on one substrate": "an error of 0.44 eV, against a bar of 0.40 and 0.38 for predicting no change", "work of separation": "an error in a change of 1.04 J/m², against a bar of 0.45 and 0.54 for predicting no change"}}, "known_limit": "Against measurements of liquid metals on crystals with a gap, this method's works of separation did worse than predicting no change. They are those of ideal, clean faces, and can be many times the measured ones, above all on diamond, SiC and nitrides.", "warnings": ["Nothing tests how far the two crystals would react in time, or whether this interface could be grown. Other faces, endings or oxygen contents can give very different values."], "caution": "Some of these results are doubtful; see the notes after them.", "substrate": {"formula": "SrIn2P2", "space_group": "P6_3/mmc", "lattice_lengths_A": [4.108, 4.108, 17.88], "face": "(0001)", "cells_in_the_ending": 1, "outer_planes_before_relaxing": "In, P at 1.1 Å", "on_the_relaxed_bare_face": "each element's outermost atom lies at a depth of 0.0 Å for In, 1.7 Å for P and 3.7 Å for Sr", "hse06_gap_eV": 1.0, "r2scan_rvv10_gap_without_spin_orbit_coupling_eV": 0.78, "spin_orbit_coupling_included": true, "bare_ionisation_energy_eV": 4.54, "bare_electron_affinity_eV": 3.53}, "film": {"formula": "Pd2B", "space_group": "Pnnm", "lattice_lengths_A": [4.702, 5.133, 3.137], "face": "(110)", "cells_in_the_ending": 1, "outer_planes_before_relaxing": "Pd, Pd at 1.1 Å, B₂ at 1.4 Å, Pd at 1.7 Å", "on_the_relaxed_bare_face": "each element's outermost atom lies at a depth of 0.0 Å for Pd and 1.2 Å for B", "note": "The lattice lengths are the unstrained crystal's, and the bare levels the strained film's.", "bare_work_function_eV": 4.37}, "fit": "4 cells of Pd₂B(110) on 6 of SrIn₂P₂(0001), with [1-10] along [1-100], in 87.7 Å² and 186 atoms; the film is strained by +2.2% and −1.8% in the plane and +0.3% along its normal", "values": {"electron_barrier_eV": 0.67, "hole_barrier_eV": 0.33, "work_of_separation_J_per_m2": 2.35, "shortest_distance_across_A": 2.57, "interface_dipole_eV": 0.16}, "standard_errors": {}, "definitions": {"electron_barrier_eV": "The substrate's conduction edge less the Fermi level.", "hole_barrier_eV": "The Fermi level less the substrate's valence edge.", "work_of_separation_J_per_m2": "The energy to part the interface into two relaxed slabs, with the film still strained.", "shortest_distance_across_A": "The shortest distance between an atom of the substrate and one of the film.", "interface_dipole_eV": "How far joining raises the film's levels against the substrate's, from where a common vacuum level puts them."}, "search": ["the learned potential PET-MAD, with D3's dispersion, relaxed 32 placings, and has a work of separation of 2.39 J/m² for this one", "SrIn₂P₂ ends, before relaxing and in one cell of its face, in In, P at 1.1 Å", "Pd₂B ends, before relaxing and in one cell of its face, in Pd, Pd at 1.1 Å, B₂ at 1.4 Å, Pd at 1.7 Å"], "other_endings": [], "bonding": "shortest distance across 2.57 Å (Pd–In, the film's atom first); contacts within 1.17 times their covalent radii and 0.7 Å of both atoms' shortest: Pd–In 20.5 per nm² at 2.57–3.26 Å, Pd–P 4.6 per nm² at 2.59–2.85 Å", "structure": {"cell_A": [[0.0, 7.115, 0.0], [-12.323, 0.0, 0.0], [0.0, 0.0, 51.84]], "symbols": "In P Sr P In In P Sr P In In P Sr P In In P Sr P In In P Sr P In In P Sr P In In P Sr P In In P Sr P In In P Sr P In In P Sr P In In P Sr P In In P Sr P In In P Sr P In In P Sr P In In P Sr P In In P Sr P In In P Sr P In In P Sr P In Pd Pd B B Pd Pd Pd Pd B B Pd Pd Pd Pd B B Pd Pd Pd Pd B B Pd Pd Pd Pd B B Pd Pd Pd Pd B B Pd Pd Pd Pd B B Pd Pd Pd Pd B B Pd Pd Pd Pd B B Pd Pd Pd Pd B B Pd Pd Pd Pd B B Pd Pd Pd Pd B B Pd Pd Pd Pd B B Pd Pd Pd Pd B B Pd Pd Pd Pd B B Pd Pd Pd Pd B B Pd Pd", "substrate_atoms": 90, "positions_from_the_learned_potential_A": [[-6.16, 1.19, 6.63], [-8.22, 2.37, 7.85], [-8.21, 0.0, 9.77], [-6.16, 1.19, 11.76], [-8.22, 2.37, 12.89], [-8.22, 2.37, 15.67], [-6.16, 1.19, 16.81], [-8.22, 0.0, 18.75], [-8.22, 2.37, 20.7], [-6.16, 1.19, 21.83], [-6.16, 1.19, 24.61], [-8.22, 2.37, 25.75], [-8.19, 0.04, 27.73], [-6.15, 1.22, 29.92], [-8.4, 2.61, 30.81], [-8.22, 4.74, 6.63], [-10.27, 5.93, 7.85], [-10.27, 3.56, 9.77], [-8.22, 4.74, 11.76], [-10.27, 5.93, 12.89], [-10.27, 5.93, 15.67], [-8.22, 4.74, 16.81], [-10.27, 3.56, 18.75], [-10.27, 5.93, 20.7], [-8.22, 4.74, 21.83], [-8.22, 4.74, 24.61], [-10.27, 5.93, 25.75], [-10.28, 3.54, 27.64], [-8.23, 4.76, 29.52], [-10.29, 5.75, 30.78], [-2.05, 1.19, 6.63], [-4.11, 2.37, 7.85], [-4.11, 0.0, 9.77], [-2.05, 1.19, 11.76], [-4.11, 2.37, 12.89], [-4.11, 2.37, 15.67], [-2.05, 1.19, 16.81], [-4.11, 0.0, 18.75], [-4.11, 2.37, 20.7], [-2.05, 1.19, 21.83], [-2.05, 1.19, 24.61], [-4.11, 2.37, 25.75], [-4.13, 0.04, 27.73], [-2.03, 1.19, 29.65], [-3.93, 2.63, 30.83], [-4.11, 4.74, 6.63], [-6.16, 5.93, 7.85], [-6.16, 3.56, 9.77], [-4.11, 4.74, 11.76], [-6.16, 5.93, 12.89], [-6.16, 5.93, 15.67], [-4.11, 4.74, 16.81], [-6.16, 3.56, 18.75], [-6.16, 5.93, 20.7], [-4.11, 4.74, 21.83], [-4.11, 4.74, 24.61], [-6.16, 5.93, 25.75], [-6.17, 3.52, 27.68], [-4.1, 4.76, 29.5], [-6.16, 5.77, 30.76], [-10.27, 1.19, 6.63], [0.0, 2.37, 7.85], [-12.32, 0.0, 9.77], [-10.27, 1.19, 11.76], [0.0, 2.37, 12.89], [0.0, 2.37, 15.67], [-10.27, 1.19, 16.81], [0.0, 0.0, 18.75], [0.0, 2.37, 20.7], [-10.27, 1.19, 21.83], [-10.27, 1.19, 24.61], [0.0, 2.37, 25.75], [-0.0, 0.01, 27.66], [-10.29, 1.19, 29.62], [-12.31, 2.51, 30.73], [-0.0, 4.74, 6.63], [-2.05, 5.93, 7.85], [-2.05, 3.56, 9.77], [0.0, 4.74, 11.76], [-2.05, 5.93, 12.89], [-2.05, 5.93, 15.67], [0.0, 4.74, 16.81], [-2.05, 3.56, 18.75], [-2.05, 5.93, 20.7], [0.0, 4.74, 21.83], [0.0, 4.74, 24.61], [-2.05, 5.93, 25.75], [-2.05, 3.53, 27.64], [-0.0, 4.74, 29.53], [-2.05, 5.77, 30.75], [-1.47, 4.99, 45.21], [-3.01, 0.22, 44.2], [-1.47, 1.61, 43.97], [-3.01, 5.15, 43.91], [-3.01, 2.97, 43.66], [-1.47, 5.38, 42.47], [-1.47, 1.09, 41.85], [-3.01, 3.45, 40.78], [-1.47, 4.86, 40.44], [-3.01, 1.3, 40.45], [-3.01, 6.26, 40.14], [-1.47, 1.51, 39.05], [-1.47, 4.34, 38.38], [-2.99, 6.7, 37.35], [-1.46, 0.99, 36.99], [-2.99, 4.54, 36.99], [-3.0, 2.38, 36.6], [-1.46, 4.72, 35.58], [-1.46, 0.46, 34.95], [-3.06, 2.8, 33.48], [-1.47, 4.17, 33.5], [-3.04, 0.62, 33.61], [-2.99, 5.57, 33.29], [-1.51, 0.79, 32.18], [-4.55, 4.99, 45.21], [-6.09, 0.22, 44.2], [-4.55, 1.61, 43.97], [-6.09, 5.15, 43.91], [-6.09, 2.97, 43.66], [-4.55, 5.38, 42.47], [-4.55, 1.09, 41.85], [-6.09, 3.45, 40.78], [-4.55, 4.86, 40.44], [-6.09, 1.3, 40.45], [-6.09, 6.26, 40.14], [-4.55, 1.51, 39.05], [-4.55, 4.34, 38.38], [-6.09, 6.69, 37.36], [-4.54, 0.98, 37.03], [-6.09, 4.54, 36.99], [-6.09, 2.38, 36.66], [-4.53, 4.7, 35.61], [-4.53, 0.4, 35.03], [-6.08, 2.78, 33.75], [-4.56, 4.2, 33.51], [-6.08, 0.65, 33.7], [-6.09, 5.55, 33.37], [-4.61, 0.58, 32.24], [-7.63, 4.99, 45.21], [-9.17, 0.22, 44.2], [-7.63, 1.61, 43.97], [-9.17, 5.15, 43.91], [-9.17, 2.97, 43.66], [-7.63, 5.38, 42.47], [-7.63, 1.09, 41.85], [-9.17, 3.45, 40.78], [-7.63, 4.86, 40.44], [-9.17, 1.3, 40.45], [-9.17, 6.26, 40.14], [-7.63, 1.51, 39.05], [-7.63, 4.34, 38.38], [-9.19, 6.7, 37.35], [-7.64, 0.99, 37.02], [-9.18, 4.54, 36.99], [-9.17, 2.39, 36.6], [-7.64, 4.71, 35.61], [-7.64, 0.41, 35.02], [-9.12, 2.8, 33.5], [-7.62, 4.2, 33.53], [-9.14, 0.62, 33.6], [-9.18, 5.58, 33.28], [-7.55, 0.61, 32.24], [-10.71, 4.99, 45.21], [-12.25, 0.22, 44.2], [-10.71, 1.61, 43.97], [-12.25, 5.15, 43.91], [-12.25, 2.97, 43.66], [-10.71, 5.38, 42.47], [-10.71, 1.09, 41.85], [-12.25, 3.45, 40.78], [-10.71, 4.86, 40.44], [-12.25, 1.3, 40.45], [-12.25, 6.26, 40.14], [-10.71, 1.51, 39.05], [-10.71, 4.34, 38.38], [-12.25, 6.7, 37.34], [-10.72, 0.99, 36.98], [-12.25, 4.54, 36.99], [-12.25, 2.39, 36.6], [-10.72, 4.73, 35.58], [-10.72, 0.46, 34.94], [-12.25, 2.81, 33.52], [-10.7, 4.17, 33.51], [-12.25, 0.62, 33.55], [-12.24, 5.58, 33.19], [-10.66, 0.82, 32.17]], "relaxed_positions_A": [[-6.16, 1.19, 6.63], [-8.22, 2.37, 7.85], [-8.21, 0.0, 9.77], [-6.16, 1.19, 11.76], [-8.22, 2.37, 12.89], [-8.22, 2.37, 15.67], [-6.16, 1.19, 16.81], [-8.22, 0.0, 18.75], [-8.22, 2.37, 20.7], [-6.16, 1.19, 21.83], [-6.16, 1.19, 24.61], [-8.22, 2.37, 25.75], [-8.19, 0.04, 27.73], [-6.15, 1.22, 29.92], [-8.42, 2.64, 30.84], [-8.22, 4.74, 6.63], [-10.27, 5.93, 7.85], [-10.27, 3.56, 9.77], [-8.22, 4.74, 11.76], [-10.27, 5.93, 12.89], [-10.27, 5.93, 15.67], [-8.22, 4.74, 16.81], [-10.27, 3.56, 18.75], [-10.27, 5.93, 20.7], [-8.22, 4.74, 21.83], [-8.22, 4.74, 24.61], [-10.27, 5.93, 25.75], [-10.27, 3.55, 27.63], [-8.24, 4.78, 29.53], [-10.3, 5.76, 30.84], [-2.05, 1.19, 6.63], [-4.11, 2.37, 7.85], [-4.11, 0.0, 9.77], [-2.05, 1.19, 11.76], [-4.11, 2.37, 12.89], [-4.11, 2.37, 15.67], [-2.05, 1.19, 16.81], [-4.11, 0.0, 18.75], [-4.11, 2.37, 20.7], [-2.05, 1.19, 21.83], [-2.05, 1.19, 24.61], [-4.11, 2.37, 25.75], [-4.12, 0.05, 27.74], [-2.02, 1.21, 29.6], [-3.9, 2.66, 30.86], [-4.11, 4.74, 6.63], [-6.16, 5.93, 7.85], [-6.16, 3.56, 9.77], [-4.11, 4.74, 11.76], [-6.16, 5.93, 12.89], [-6.16, 5.93, 15.67], [-4.11, 4.74, 16.81], [-6.16, 3.56, 18.75], [-6.16, 5.93, 20.7], [-4.11, 4.74, 21.83], [-4.11, 4.74, 24.61], [-6.16, 5.93, 25.75], [-6.16, 3.53, 27.69], [-4.09, 4.78, 29.51], [-6.16, 5.77, 30.79], [-10.27, 1.19, 6.63], [0.0, 2.37, 7.85], [-12.32, 0.0, 9.77], [-10.27, 1.19, 11.76], [0.0, 2.37, 12.89], [0.0, 2.37, 15.67], [-10.27, 1.19, 16.81], [0.0, 0.0, 18.75], [0.0, 2.37, 20.7], [-10.27, 1.19, 21.83], [-10.27, 1.19, 24.61], [0.0, 2.37, 25.75], [-0.0, 0.02, 27.65], [-10.29, 1.2, 29.58], [-12.3, 2.53, 30.69], [-0.0, 4.74, 6.63], [-2.05, 5.93, 7.85], [-2.05, 3.56, 9.77], [0.0, 4.74, 11.76], [-2.05, 5.93, 12.89], [-2.05, 5.93, 15.67], [0.0, 4.74, 16.81], [-2.05, 3.56, 18.75], [-2.05, 5.93, 20.7], [0.0, 4.74, 21.83], [0.0, 4.74, 24.61], [-2.05, 5.93, 25.75], [-2.05, 3.55, 27.64], [0.0, 4.78, 29.53], [-2.03, 5.76, 30.81], [-1.47, 4.88, 45.23], [-3.01, 0.11, 44.22], [-1.47, 1.51, 43.99], [-3.01, 5.04, 43.93], [-3.01, 2.87, 43.68], [-1.47, 5.27, 42.49], [-1.47, 0.98, 41.87], [-3.01, 3.34, 40.8], [-1.47, 4.75, 40.46], [-3.01, 1.19, 40.47], [-3.01, 6.16, 40.16], [-1.47, 1.4, 39.07], [-1.47, 4.23, 38.41], [-2.97, 6.59, 37.32], [-1.46, 0.92, 37.01], [-2.99, 4.45, 37.01], [-3.02, 2.31, 36.68], [-1.46, 4.55, 35.58], [-1.44, 0.59, 34.93], [-3.07, 2.85, 33.54], [-1.48, 4.22, 33.46], [-3.05, 0.68, 33.64], [-2.98, 5.64, 33.37], [-1.57, 0.87, 32.14], [-4.55, 4.88, 45.23], [-6.09, 0.11, 44.22], [-4.55, 1.51, 43.99], [-6.09, 5.04, 43.93], [-6.09, 2.87, 43.68], [-4.55, 5.27, 42.49], [-4.55, 0.98, 41.87], [-6.09, 3.34, 40.8], [-4.55, 4.75, 40.46], [-6.09, 1.19, 40.47], [-6.09, 6.16, 40.16], [-4.55, 1.4, 39.07], [-4.55, 4.23, 38.41], [-6.1, 6.57, 37.32], [-4.54, 0.88, 37.06], [-6.09, 4.43, 37.01], [-6.09, 2.29, 36.7], [-4.54, 4.61, 35.62], [-4.53, 0.38, 35.03], [-6.08, 2.83, 33.73], [-4.56, 4.25, 33.53], [-6.09, 0.7, 33.73], [-6.1, 5.61, 33.43], [-4.63, 0.62, 32.25], [-7.63, 4.88, 45.23], [-9.17, 0.11, 44.22], [-7.63, 1.51, 43.99], [-9.17, 5.04, 43.93], [-9.17, 2.87, 43.68], [-7.63, 5.27, 42.49], [-7.63, 0.98, 41.87], [-9.17, 3.34, 40.8], [-7.63, 4.75, 40.46], [-9.17, 1.19, 40.47], [-9.17, 6.16, 40.16], [-7.63, 1.4, 39.07], [-7.63, 4.23, 38.41], [-9.21, 6.6, 37.32], [-7.64, 0.88, 37.06], [-9.19, 4.45, 37.01], [-9.16, 2.31, 36.69], [-7.65, 4.6, 35.62], [-7.66, 0.41, 35.02], [-9.12, 2.85, 33.54], [-7.62, 4.24, 33.53], [-9.14, 0.68, 33.62], [-9.2, 5.64, 33.36], [-7.54, 0.65, 32.23], [-10.71, 4.88, 45.23], [-12.25, 0.11, 44.22], [-10.71, 1.51, 43.99], [-12.25, 5.04, 43.93], [-12.25, 2.87, 43.68], [-10.71, 5.27, 42.49], [-10.71, 0.98, 41.87], [-12.25, 3.34, 40.8], [-10.71, 4.75, 40.46], [-12.25, 1.19, 40.47], [-12.25, 6.16, 40.16], [-10.71, 1.4, 39.07], [-10.71, 4.23, 38.41], [-12.25, 6.61, 37.26], [-10.72, 0.92, 37.01], [-12.25, 4.48, 37.0], [-12.25, 2.34, 36.74], [-10.72, 4.56, 35.58], [-10.74, 0.6, 34.92], [-12.26, 2.85, 33.47], [-10.71, 4.21, 33.46], [-12.25, 0.68, 33.49], [-12.25, 5.65, 33.3], [-10.62, 0.9, 32.13]], "largest_force_eV_per_A": 0.03}, "notes_on_the_results": {"warnings": ["The slab of SrIn₂P₂ carries a field, by which its levels are put 0.23 eV lower at the interface than in its middle. The values are less sure for that.", "Alone, the slab of SrIn₂P₂ has states deep in its gap, as a face that isn't fully reconstructed does. Its bare levels, the dipole and the work may therefore be far from a real surface's, and so may the line-up where the crystals hardly bond."]}, "run_times": ["structure search with the learned potential PET-MAD and D3 (186 atoms): 167 s on 16 vCPUs (AMD EPYC).", "r²SCAN+rVV10 potentials and edges of a bulk crystal in our DFT code (10 atoms): 7 s on 16 vCPUs (Intel Xeon).", "HSE06 band edges of a bulk crystal in our DFT code (10 atoms): 7 s on 16 vCPUs (AMD EPYC).", "r²SCAN+rVV10 relaxation of a slab in our DFT code, 3 runs (90 to 186 atoms): 67 to 859 s each on 16 vCPUs (AMD EPYC, Intel Xeon).", "r²SCAN+rVV10 single point of a slab in our DFT code (186 atoms): 474 s on 60 vCPUs (Intel Xeon).", "r²SCAN+rVV10 single point of a slab in our DFT code, 2 runs (90 to 96 atoms): 280 to 478 s each on 16 vCPUs (Intel Xeon)."]}